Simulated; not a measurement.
{"material": "amorphous Al₄₇Si₄₂Ta₁₁ oxynitride with 14% N", "family": "silicate, aluminate and oxynitride glasses", "design": {"Al": 47, "Mg": 0, "Sr": 0, "La": 0, "Y": 0, "Sc": 0, "Ta": 11, "Ti": 0, "nitrogen": 14}, "nominal_atomic_percent": {"Al": 17.4, "Si": 15.55, "Ta": 4.07, "O": 54.16, "N": 8.82}, "method": "One small cell of this glass, which a learned potential quenched from the melt. r²SCAN in the DFT code relaxed the atoms without spin, in a cell whose volume the potential had set, and HSE06 was run on the result. A gap lies between a cell's highest filled and lowest empty levels at Γ, so tail and defect states count. The formation energy is from the elements' crystals and O₂ and N₂ molecules, with no correction. The quench is many orders of magnitude faster than any real melt's, and the glass has no hydrogen or pores, so a deposited film may be denser or lighter. This composition may crystallise, unmix or lose nitrogen when it is really melted.", "check_against_measurements": "None of these values has been checked against measurements.", "atoms_in_the_cell": {"Al": 14, "N": 7, "O": 44, "Si": 13, "Ta": 3}, "shows_crystalline_order": false, "formation_energy_ev_per_atom": -2.717, "r2scan_gap_ev": 3.203, "hse06_gap_ev": 4.216, "relaxation": {"converged": true, "steps": 9, "energy_change_ev": -0.182, "largest_force_left_ev_per_angstrom": 0.052}, "structure_from_the_learned_potential": {"cubic_cell_side_angstrom": 10.227, "positions_angstrom": {"Al": [[6.212, 9.817, 2.372], [7.455, 2.065, 7.036], [2.064, 4.439, 8.109], [7.224, 9.864, 9.35], [0.98, 5.564, 5.217], [5.006, 1.271, 7.697], [8.305, 6.678, 5.722], [8.896, 7.769, 8.809], [4.393, 0.33, 0.18], [6.132, 2.061, 4.585], [0.574, 3.301, 10.109], [9.127, 4.841, 7.501], [2.803, 8.247, 5.104], [4.203, 3.49, 9.807]], "N": [[3.48, 9.211, 9.486], [2.538, 8.238, 6.891], [1.78, 4.743, 3.761], [8.899, 6.956, 0.289], [5.564, 2.445, 6.371], [8.99, 9.611, 9.021], [3.08, 6.962, 2.108]], "O": [[5.427, 8.284, 2.397], [2.39, 6.339, 8.923], [7.783, 1.642, 5.238], [8.86, 8.018, 4.828], [4.314, 7.265, 4.596], [4.756, 6.667, 10.053], [6.835, 8.147, 9.001], [6.69, 0.801, 8.096], [2.997, 1.996, 3.776], [4.463, 1.769, 9.351], [5.112, 3.793, 1.01], [7.43, 5.038, 1.873], [7.212, 5.185, 9.582], [6.782, 6.29, 5.045], [0.343, 4.283, 8.338], [6.238, 3.235, 3.369], [4.921, 4.401, 8.34], [2.431, 3.752, 9.741], [9.485, 4.256, 0.479], [5.233, 6.88, 7.079], [7.714, 9.834, 3.148], [4.61, 4.857, 5.63], [5.339, 0.669, 3.682], [0.03, 1.789, 9.466], [3.865, 0.196, 7.092], [1.87, 5.663, 6.697], [3.019, 3.343, 7.091], [1.338, 0.086, 8.031], [1.047, 2.755, 1.625], [9.895, 0.083, 4.488], [0.089, 2.568, 4.746], [1.185, 8.067, 0.398], [2.996, 9.619, 4.121], [9.397, 1.195, 6.984], [7.977, 3.613, 7.408], [9.572, 5.407, 5.772], [5.186, 5.583, 2.928], [0.45, 6.277, 2.132], [3.711, 0.452, 1.75], [8.096, 6.467, 7.548], [9.864, 8.684, 2.397], [6.165, 0.007, 0.586], [0.13, 7.342, 7.887], [1.58, 7.118, 4.421]], "Si": [[3.692, 0.579, 3.341], [4.59, 7.047, 2.898], [4.549, 3.762, 6.81], [10.124, 7.552, 1.262], [5.999, 4.346, 2.251], [9.033, 9.138, 3.707], [9.416, 1.347, 5.338], [8.344, 5.343, 0.562], [2.776, 9.589, 7.906], [10.071, 0.558, 8.485], [1.802, 6.269, 2.976], [5.299, 6.295, 5.576], [1.652, 7.04, 7.606]], "Ta": [[3.005, 7.535, 0.121], [1.408, 2.93, 3.381], [6.067, 6.426, 8.744]]}}, "structure_relaxed_by_dft": {"cubic_cell_side_angstrom": 10.227, "positions_angstrom": {"Al": [[6.237, 9.811, 2.362], [7.442, 2.09, 7.034], [1.996, 4.196, 7.983], [7.249, 9.874, 9.351], [1.012, 5.572, 5.271], [5.009, 1.258, 7.675], [8.308, 6.661, 5.71], [8.927, 7.75, 8.792], [4.415, 0.358, 0.178], [6.143, 2.057, 4.569], [0.536, 3.296, 10.108], [9.095, 4.846, 7.503], [2.823, 8.262, 5.122], [4.191, 3.501, 9.786]], "N": [[3.517, 9.246, 9.461], [2.538, 8.221, 6.897], [1.781, 4.763, 3.79], [8.924, 6.971, 0.292], [5.562, 2.433, 6.351], [8.998, 9.591, 8.983], [3.081, 7.026, 2.159]], "O": [[5.471, 8.267, 2.393], [2.419, 6.464, 9.028], [7.783, 1.635, 5.251], [8.852, 7.973, 4.782], [4.341, 7.278, 4.613], [4.757, 6.676, 10.128], [6.8, 8.158, 9.049], [6.692, 0.806, 8.093], [3.017, 1.993, 3.741], [4.454, 1.77, 9.323], [5.089, 3.796, 0.999], [7.408, 5.051, 1.855], [7.205, 5.242, 9.566], [6.78, 6.242, 5.057], [0.3, 4.21, 8.304], [6.226, 3.231, 3.351], [4.846, 4.388, 8.3], [2.403, 3.712, 9.658], [9.452, 4.267, 0.457], [5.236, 6.878, 7.092], [7.727, 9.855, 3.154], [4.566, 4.861, 5.622], [5.345, 0.666, 3.651], [0.007, 1.76, 9.505], [3.875, 0.189, 7.037], [1.917, 5.612, 6.774], [3.005, 3.202, 6.962], [1.357, 0.092, 8.048], [1.052, 2.814, 1.665], [9.895, 0.048, 4.537], [0.077, 2.537, 4.719], [1.197, 8.15, 0.445], [3.001, 9.63, 4.127], [9.414, 1.232, 6.999], [7.923, 3.649, 7.384], [9.593, 5.402, 5.787], [5.168, 5.573, 2.93], [0.463, 6.301, 2.132], [3.686, 0.393, 1.732], [8.11, 6.504, 7.534], [9.874, 8.71, 2.4], [6.176, 0.029, 0.587], [0.178, 7.298, 7.929], [1.574, 7.127, 4.459]], "Si": [[3.704, 0.574, 3.324], [4.608, 7.052, 2.907], [4.523, 3.736, 6.773], [10.131, 7.583, 1.271], [5.989, 4.351, 2.231], [9.04, 9.137, 3.711], [9.409, 1.33, 5.354], [8.33, 5.372, 0.554], [2.792, 9.593, 7.875], [10.083, 0.554, 8.487], [1.804, 6.297, 2.991], [5.304, 6.284, 5.593], [1.693, 7.008, 7.658]], "Ta": [[3.005, 7.635, 0.165], [1.422, 2.942, 3.408], [6.025, 6.471, 8.791]]}}, "run_times": ["a learned potential's quench at 7 K/ps in LAMMPS, 4 melts to a run, 4 runs (397 atoms): 3,292 to 3,937 s each on 4 vCPUs (AMD EPYC).", "a learned potential's quench of 6 small cells in LAMMPS (81 atoms): 190 s on 4 vCPUs (AMD EPYC).", "r²SCAN relaxation, 6 runs (78 to 81 atoms): 27 to 150 s each on 16 vCPUs (AMD EPYC, Intel Xeon).", "r²SCAN single point, 6 runs (78 to 81 atoms): 6 to 14 s each on 16 vCPUs (AMD EPYC, Intel Xeon).", "HSE06 single point, 6 runs (78 to 81 atoms): 12 to 31 s each on 16 vCPUs (AMD EPYC, Intel Xeon)."]}